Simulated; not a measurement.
{"series": "W clusters on bare Si(100), with buckled dimers (p(2×2))", "what_changes": "the number of atoms", "about": "These values are gathered from the members' own records, and the series may have further members that aren't given here. A pair of members is compared in the methods that have both. The methods disagree on it if two put it in opposite orders, each by more than any stated margin, and it's otherwise too close to tell if one is within that margin. Signs are counted likewise. A percentage is null where the mean size is within the margin. Agreement between methods doesn't show that they're right.", "quantities": [{"quantity": "heaped less flat, for the whole cluster (positive if flat is lower), in eV", "methods_and_checks": ["Slab DFT in our DFT code, on the lowest flat and heaped clusters that a search with learned potentials and DFT found. Each semilocal method relaxed those, and any hybrid's or VASP's values are single points. A positive binding is a gain. One that breaks or much stretches a bond of the slab counts as reacted, and is used only where no other was found, or where most clusters react. A cluster is heaped if an atom sits on top of others, or stands over 1.2 Å above one and clearly further from the slab, so an upright one counts. Any other is called flat, and can be tilted, puckered or even three-dimensional. Either may be a saddle. This method missed our own marks against measurements. In r²SCAN+rVV10, dimers' binding on metals had a median error of 47% (0.09 eV; always guessing the measured median gives 34%), too strong in 6 of 14, with the right sign in 10 of 11 changes over 0.1 eV. Lone atoms' binding, nearly all on metals, had a median error of 26% (0.53 eV; always guessing the measured median gives 15%), too strong in 21 of 26, with the right sign in 48 of 62 changes over 0.1 eV. Whether the flat cluster of six is the lower gave the observed wetting in 50 of 59 pairs, and wrongly said 'wets' in 9 and 'does not wet' in 0, while guessing that metals alone are wetted gets 50. No nitride, silica or passivated face was among these. The search can miss a form's lowest cluster, and the slab, its mesh or a sheet's cell can be too small. A search of twice the effort from another seed, on 25 random pairs whose surface mostly stays intact, ended over 0.1 eV lower for 8 of 129 structures and as much higher for 1 (by at most 1.2 eV, or 11% of that one's binding against free atoms). It found 6 forms that the first hadn't, and missed 3. With a denser mesh (and a metal one layer thicker) or a wider sheet, the binding per atom of 12 clusters of four against free atoms moved by at most 0.09 eV (2%). Heaped less flat moved by at most 0.11 eV (10% of its mean size), but for one case whose new search missed the lowest heap, by 2.0 eV."], "members": [{"member": "2 atoms", "note": "A reacted structure lies 0.7 eV lower in r²SCAN+rVV10. Its own record lists doubts.", "r²SCAN+rVV10": 1.53, "PBEsol": 1.36, "rev-vdW-DF2": 1.33, "HSE06+D3(BJ)": 1.4}, {"member": "3 atoms", "note": "Its flat form's atoms differ in height by 1.8 Å, so that form isn't a level layer. A reacted structure lies 0.5 eV lower in r²SCAN+rVV10. Its own record lists doubts.", "r²SCAN+rVV10": -0.03}, {"member": "5 atoms", "note": "Its flat form's atoms differ in height by 1.8 Å, so that form isn't a level layer. A reacted structure lies 1.4 eV lower in r²SCAN+rVV10. Its own record lists doubts.", "r²SCAN+rVV10": 0.42}, {"member": "6 atoms", "note": "Its flat form's atoms differ in height by 2.7 Å, so that form isn't a level layer. A reacted structure lies 2.1 eV lower in r²SCAN+rVV10. Its own record lists doubts.", "r²SCAN+rVV10": -1.84, "PBEsol": -1.52, "HSE06+D3(BJ)": -1.45}], "agreement": {"margin": 0.05, "all methods": {"on_each_member's_sign": {"agree": 2, "disagree": 0}, "on_each_pair's_order": {"agree": 1, "disagree": 0}}, "PBEsol against r²SCAN+rVV10": {"on_each_member's_sign": {"agree": 2, "disagree": 0}, "on_each_pair's_order": {"agree": 1, "disagree": 0}, "mean_difference": 0.075, "mean_absolute_difference_as_percent_of_the_mean_size": 14.5, "mean_absolute_difference_in_changes_between_members_as_percent_of_their_mean_size": 14.5}, "HSE06+D3(BJ) against r²SCAN+rVV10": {"on_each_member's_sign": {"agree": 2, "disagree": 0}, "on_each_pair's_order": {"agree": 1, "disagree": 0}, "mean_difference": 0.13, "mean_absolute_difference_as_percent_of_the_mean_size": 15.4, "mean_absolute_difference_in_changes_between_members_as_percent_of_their_mean_size": 15.4}}}, {"quantity": "binding of the last atom, against a lone adatom, in eV", "methods_and_checks": ["Slab DFT in our DFT code, on the lowest flat and heaped clusters that a search with learned potentials and DFT found. Each semilocal method relaxed those, and any hybrid's or VASP's values are single points. A positive binding is a gain. One that breaks or much stretches a bond of the slab counts as reacted, and is used only where no other was found, or where most clusters react. A cluster is heaped if an atom sits on top of others, or stands over 1.2 Å above one and clearly further from the slab, so an upright one counts. Any other is called flat, and can be tilted, puckered or even three-dimensional. Either may be a saddle. This method missed our own marks against measurements. In r²SCAN+rVV10, dimers' binding on metals had a median error of 47% (0.09 eV; always guessing the measured median gives 34%), too strong in 6 of 14, with the right sign in 10 of 11 changes over 0.1 eV. Lone atoms' binding, nearly all on metals, had a median error of 26% (0.53 eV; always guessing the measured median gives 15%), too strong in 21 of 26, with the right sign in 48 of 62 changes over 0.1 eV. Whether the flat cluster of six is the lower gave the observed wetting in 50 of 59 pairs, and wrongly said 'wets' in 9 and 'does not wet' in 0, while guessing that metals alone are wetted gets 50. No nitride, silica or passivated face was among these. The search can miss a form's lowest cluster, and the slab, its mesh or a sheet's cell can be too small. A search of twice the effort from another seed, on 25 random pairs whose surface mostly stays intact, ended over 0.1 eV lower for 8 of 129 structures and as much higher for 1 (by at most 1.2 eV, or 11% of that one's binding against free atoms). It found 6 forms that the first hadn't, and missed 3. With a denser mesh (and a metal one layer thicker) or a wider sheet, the binding per atom of 12 clusters of four against free atoms moved by at most 0.09 eV (2%). Heaped less flat moved by at most 0.11 eV (10% of its mean size), but for one case whose new search missed the lowest heap, by 2.0 eV."], "members": [{"member": "2 atoms", "note": "A reacted structure lies 0.7 eV lower in r²SCAN+rVV10. Its own record lists doubts.", "r²SCAN+rVV10": 0.32, "PBEsol": -0.24, "HSE06+D3(BJ)": 0.66}, {"member": "3 atoms", "note": "Its flat form's atoms differ in height by 1.8 Å, so that form isn't a level layer. A reacted structure lies 0.5 eV lower in r²SCAN+rVV10. Its own record lists doubts.", "r²SCAN+rVV10": 0.48, "PBEsol": 0.82}, {"member": "4 atoms", "note": "Its flat form's atoms differ in height by 1.8 Å, so that form isn't a level layer. A reacted structure lies 0.4 eV lower in r²SCAN+rVV10. Its own record lists doubts.", "r²SCAN+rVV10": 1.36, "PBEsol": 1.26}, {"member": "5 atoms", "note": "Its flat form's atoms differ in height by 1.8 Å, so that form isn't a level layer. A reacted structure lies 1.4 eV lower in r²SCAN+rVV10. Its own record lists doubts.", "r²SCAN+rVV10": 0.24, "PBEsol": 0.14}, {"member": "6 atoms", "note": "Its flat form's atoms differ in height by 2.7 Å, so that form isn't a level layer. A reacted structure lies 2.1 eV lower in r²SCAN+rVV10. Its own record lists doubts.", "r²SCAN+rVV10": 1.98, "PBEsol": 1.72}], "agreement": {"margin": 0.05, "all methods": {"on_each_member's_sign": {"agree": 4, "disagree": 1}, "on_each_pair's_order": {"agree": 9, "disagree": 1}}, "PBEsol against r²SCAN+rVV10": {"on_each_member's_sign": {"agree": 4, "disagree": 1}, "on_each_pair's_order": {"agree": 9, "disagree": 1}, "mean_difference": -0.136, "mean_absolute_difference_as_percent_of_the_mean_size": 31.1, "mean_absolute_difference_in_changes_between_members_as_percent_of_their_mean_size": 43.4}}}, {"quantity": "energy per atom over the bulk metal, in eV", "methods_and_checks": ["Slab DFT in our DFT code, on the lowest flat and heaped clusters that a search with learned potentials and DFT found. Each semilocal method relaxed those, and any hybrid's or VASP's values are single points. A positive binding is a gain. One that breaks or much stretches a bond of the slab counts as reacted, and is used only where no other was found, or where most clusters react. A cluster is heaped if an atom sits on top of others, or stands over 1.2 Å above one and clearly further from the slab, so an upright one counts. Any other is called flat, and can be tilted, puckered or even three-dimensional. Either may be a saddle. This method missed our own marks against measurements. In r²SCAN+rVV10, dimers' binding on metals had a median error of 47% (0.09 eV; always guessing the measured median gives 34%), too strong in 6 of 14, with the right sign in 10 of 11 changes over 0.1 eV. Lone atoms' binding, nearly all on metals, had a median error of 26% (0.53 eV; always guessing the measured median gives 15%), too strong in 21 of 26, with the right sign in 48 of 62 changes over 0.1 eV. Whether the flat cluster of six is the lower gave the observed wetting in 50 of 59 pairs, and wrongly said 'wets' in 9 and 'does not wet' in 0, while guessing that metals alone are wetted gets 50. No nitride, silica or passivated face was among these. The search can miss a form's lowest cluster, and the slab, its mesh or a sheet's cell can be too small. A search of twice the effort from another seed, on 25 random pairs whose surface mostly stays intact, ended over 0.1 eV lower for 8 of 129 structures and as much higher for 1 (by at most 1.2 eV, or 11% of that one's binding against free atoms). It found 6 forms that the first hadn't, and missed 3. With a denser mesh (and a metal one layer thicker) or a wider sheet, the binding per atom of 12 clusters of four against free atoms moved by at most 0.09 eV (2%). Heaped less flat moved by at most 0.11 eV (10% of its mean size), but for one case whose new search missed the lowest heap, by 2.0 eV."], "members": [{"member": "2 atoms", "note": "A reacted structure lies 0.7 eV lower in r²SCAN+rVV10. Its own record lists doubts.", "r²SCAN+rVV10": 2.34, "PBEsol": 2.35, "rev-vdW-DF2": 2.37}, {"member": "3 atoms", "note": "Its flat form's atoms differ in height by 1.8 Å, so that form isn't a level layer. A reacted structure lies 0.5 eV lower in r²SCAN+rVV10. Its own record lists doubts.", "r²SCAN+rVV10": 2.23, "PBEsol": 2.04, "rev-vdW-DF2": 2.08}, {"member": "4 atoms", "note": "Its flat form's atoms differ in height by 1.8 Å, so that form isn't a level layer. A reacted structure lies 0.4 eV lower in r²SCAN+rVV10. Its own record lists doubts.", "r²SCAN+rVV10": 1.96, "PBEsol": 1.77, "rev-vdW-DF2": 1.83}, {"member": "5 atoms", "note": "Its flat form's atoms differ in height by 1.8 Å, so that form isn't a level layer. A reacted structure lies 1.4 eV lower in r²SCAN+rVV10. Its own record lists doubts.", "r²SCAN+rVV10": 2.02, "PBEsol": 1.84}, {"member": "6 atoms", "note": "Its flat form's atoms differ in height by 2.7 Å, so that form isn't a level layer. A reacted structure lies 2.1 eV lower in r²SCAN+rVV10. Its own record lists doubts.", "r²SCAN+rVV10": 1.77, "PBEsol": 1.62}], "agreement": {"margin": 0.04, "all methods": {"on_each_member's_sign": {"agree": 5, "disagree": 0}, "on_each_pair's_order": {"agree": 10, "disagree": 0}}, "PBEsol against r²SCAN+rVV10": {"on_each_member's_sign": {"agree": 5, "disagree": 0}, "on_each_pair's_order": {"agree": 10, "disagree": 0}, "mean_difference": -0.14, "mean_absolute_difference_as_percent_of_the_mean_size": 7.0, "mean_absolute_difference_in_changes_between_members_as_percent_of_their_mean_size": 31.2}, "rev-vdW-DF2 against r²SCAN+rVV10": {"on_each_member's_sign": {"agree": 3, "disagree": 0}, "on_each_pair's_order": {"agree": 3, "disagree": 0}, "mean_difference": -0.0833, "mean_absolute_difference_as_percent_of_the_mean_size": 4.7, "mean_absolute_difference_in_changes_between_members_as_percent_of_their_mean_size": 47.4}}}]}